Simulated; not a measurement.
{"formula": "CoAt2", "space_group": "I-42d", "property": "magnetic ordering temperature, exchange couplings and magnons", "method": {"name": "r²SCAN linear response, with a classical Monte Carlo", "program": "The DFT code and UppASD 6.0.2"}, "notes": ["The spins are turned slightly, with all the electrons free to relax, and the energy is mapped on E = −Σ J e·e over pairs of unit vectors, so a positive J favours parallel spins.", "The magnons are from linear spin-wave theory without anisotropy.", "The Curie–Weiss temperature is much rougher than an ordering temperature, and can have the wrong sign where couplings compete.", "A coupling's neighbours are the number of such pairs that an atom of its first site has, on average.", "With the same couplings, quantum spins S would have mean-field and Curie–Weiss temperatures (S + 1)/S times as large as these classical ones.", "The values leave out spin–orbit coupling.", "The remaining notes are on the crystal's structure and ground state.", "Nearly all the compounds of At from which the hull is built are copies of like elements' compounds, so a missing competing phase is likelier than usual.", "Spin–orbit coupling, left out unless a result names it, is strong in At. In our r²SCAN tests it raised four astatides' formation energies by 0.2 eV per At atom, lowered KAtF₄'s by as much, and narrowed the astatides' gaps by up to 0.9 eV.", "Without a U, the gap in r²SCAN+rVV10 of a compound with moments on an open d shell can be several times too narrow.", "With spin–orbit coupling a gap in r²SCAN+rVV10 is usually too narrow, so it needn't be nearer the real one than the gap without.", "r²SCAN+rVV10 can choose the wrong magnetic order, or give one to a crystal that really has none."], "structure": {"cell": {"a": 6.259, "c": 11.59}, "sites": [["Co", "4a", 0, 0, 0], ["At", "8d", 0.2554, 0.25, 0.125]], "relaxed_in": "r²SCAN+rVV10", "starting_structure": "a guess, made by putting other elements into another crystal's structure, with its cell estimated from like compounds, by learned potentials and a fit to DFT's volumes"}, "values": {"neel_temperature_K": 131, "mean_field_temperature_K": 208, "curie_weiss_temperature_K": -212, "model_keeps_the_order": true, "magnon_bandwidth_meV": 41, "fastest_magnon_speed_km_per_s": 18, "slowest_magnon_speed_km_per_s": 12, "mean_spins_with_what_they_induce_μB": {"Co": 2.86}, "chief_couplings": [{"pair": "Co–Co", "distance_Å": 4.26, "neighbours": 4, "spins": "opposed", "J_meV": -13.3}, {"pair": "Co–Co", "distance_Å": 7.29, "neighbours": 8, "spins": "parallel", "J_meV": 0.22}, {"pair": "Co–Co", "distance_Å": 8.85, "neighbours": 4, "spins": "parallel", "J_meV": -0.7}]}, "ground_state": {"method": "r²SCAN+rVV10", "program": "dft", "energy_above_hull_meV_per_atom": 0, "magnetic_order": "antiferromagnetic"}, "notes_on_the_results": {"notes": ["In this calculation it is an insulator.", "All of one atom's couplings add up to: Co +53.9 meV. In such a sum each counts as positive where it favours this order. The model fades them out between 7 and 14 Å, and each sum is of the faded ones, though the chief couplings are given whole. In the model, parallel spins lie 54 meV per spin above this order, with the structure held.", "In the model this order is stable against every small turn, so no spiral, canting or other order lies lower.", "The response is on a k-mesh of 75 points, with a smearing of 0.05 eV."]}, "run_times": {"this_property": ["r²SCAN single point (6 atoms, 75 k-points, spin-polarised, light settings): 18 s on 4 vCPUs (AMD EPYC).", "r²SCAN single point with exchange couplings (6 atoms, 75 k-points, spin-polarised): 67 s on 16 vCPUs (Intel Xeon).", "UppASD, classical Heisenberg Monte Carlo temperature scan with the model's ground state and spin waves (2 spins and 102 couplings per cell, supercells of some thousands of spins): 2.1 min on 2 vCPUs (AMD EPYC).", "Together these used 23 vCPU-minutes."]}}